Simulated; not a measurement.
{"formula": "Sc3NiAl5", "space_group": "P-62m", "property": "orbital make-up of the electronic states", "method": {"name": "r²SCAN, with Löwdin's projections of the states", "program": "our DFT code", "known_error": "In our tests on 61 crystals, our DFT code and VASP agreed within 0.05 eV on a centre and 1 point on a share nine times in ten, but another choice of orbitals often changes a share by 10 to 60% of itself, and typically moves a centre by 0.1 eV, or by 0.3 for an early metal's d and 0.7 for a metal's p."}, "notes": ["Our DFT code projects the states on free atoms' orbitals, made orthogonal by Löwdin's method, and our own script averages over energy, so counts and shares are approximate.", "A shell's centre is the mean energy of the middle 80% of its filled states, over all its element's atoms, and its marks are the means around their 10% and 90% points. Its count includes its share of the bonds, so a formally empty shell has one too.", "Energies are from the Fermi level, and states are counted down to −12 eV, or −17 for Sc 3d and Al 3p. A shell may have gaps between its marks, so its centre is a mean and needn't be a level. Weight in a distant band can pull a mark far out, and the centre too.", "Densities of states are of both spins, and are converged to about 5%, except beside narrow peaks and in dips. Those at the Fermi level are averaged over about 0.1 eV, so beside a steep edge they take in its tail.", "The rest of the states lies in shells that aren't named, such as most elements' outer s, or in no orbital, as between the atoms. Most metals' empty p shells aren't projected on, so their neighbours' counts and shares take in part of that weight.", "The d shell of Sc is wide enough to take in part of the neighbours' states, so its weight in the filled states and at the Fermi level can be too high."], "structure": {"cell": {"a": 6.696, "c": 4.069}, "sites": [["Sc", "3f", 0.4065, 0, 0], ["Ni", "1a", 0, 0, 0], ["Al", "2d", "1/3", "2/3", 0.5], ["Al", "3g", 0.768, 0, 0.5]], "relaxed_in": "r²SCAN", "starting_structure": "a guess, made by putting other elements into a known structure and scaling its cell"}, "values": {"filled_shells": {"Sc 3d": {"electrons_per_atom": 1.9, "centre_eV": -1.71, "lower_mark_eV": -4.8, "upper_mark_eV": -0.4}, "Ni 3d": {"electrons_per_atom": 8.9, "centre_eV": -2.18, "lower_mark_eV": -3.1, "upper_mark_eV": -1.3}, "Al 3p": {"electrons_per_atom": 2.5, "centre_eV": -2.93, "lower_mark_eV": -6.6, "upper_mark_eV": -0.8}}, "states_at_the_fermi_level_per_eV_per_atom": 0.3, "mean_states_per_eV_per_atom_in_ranges_from_the_fermi_level": {"−1.5 to 0 eV": 0.62, "−0.3 to 0 eV": 0.28, "0 to 0.3 eV": 0.34, "0 to 1.5 eV": 0.57}, "shares_at_the_fermi_level_percent": {"Sc 3d": 53, "Al 3p": 29, "Ni 3d": 8, "the rest": 9}, "states_at_the_fermi_level_per_eV_per_atom_of_its_element": {"Sc 3d": 0.48, "Ni 3d": 0.22, "Al 3p": 0.16}}, "ground_state": {"method": "r²SCAN", "program": "our DFT code", "energy_above_hull_meV_per_atom": 0, "magnetic_order": "none"}, "notes_on_the_results": {"notes": ["Within 1.5 eV of the Fermi level the density of states, per eV and atom and averaged over about 0.1 eV, is highest (0.97) at −0.95 eV. Within 1.5 eV of the Fermi level it is lowest (0.27) at −0.20 eV."]}, "run_times": {"this_property": ["Our DFT code, r²SCAN single point with density of states (9 atoms, 324 k-points, 2,304-point k-mesh for the density of states): 17 s on 16 vCPUs (AMD EPYC)."]}}